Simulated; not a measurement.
{"formula": "RhBi3", "space_group": "Im-3", "property": "orbital make-up of the electronic states", "method": {"name": "r²SCAN+rVV10, with Löwdin's projections of the states", "program": "our DFT code", "known_error": "In our tests on 61 crystals, our DFT code and VASP agreed within 0.05 eV on a centre and 1 point on a share nine times in ten, but another choice of orbitals often changes a share by 10 to 60% of itself, and typically moves a centre by 0.1 eV, or by 0.3 for an early metal's d and 0.7 for a metal's p."}, "notes": ["Our DFT code projects the states on free atoms' orbitals, made orthogonal by Löwdin's method, and our own script averages over energy, so counts and shares are approximate.", "A shell's centre is the mean energy of the middle 80% of its filled states, over all its element's atoms, and its marks are the means around their 10% and 90% points. Its count includes its share of the bonds, so a formally empty shell has one too.", "Energies are from the Fermi level, and states are counted down to −12 eV, or −17 for Bi 6s and Bi 6p. A shell may have gaps between its marks, so its centre is a mean and needn't be a level. Weight in a distant band can pull a mark far out, and the centre too.", "Densities of states are of both spins, and are converged to about 5%, except beside narrow peaks and in dips. Those at the Fermi level are averaged over about 0.1 eV, so beside a steep edge they take in its tail.", "The rest of the states lies in shells that aren't named, such as most elements' outer s, or in no orbital, as between the atoms. Most metals' empty p shells aren't projected on, so their neighbours' counts and shares take in part of that weight.", "These states are calculated without spin–orbit coupling, which would split Bi 6p."], "values": {"filled_shells": {"Rh 4d": {"electrons_per_atom": 8.4, "centre_eV": -2.51, "lower_mark_eV": -4.1, "upper_mark_eV": -1.2}, "Bi 6s": {"electrons_per_atom": 1.8, "centre_eV": -10.8, "lower_mark_eV": -12.4, "upper_mark_eV": -7.3}, "Bi 6p": {"electrons_per_atom": 3.1, "centre_eV": -2.66, "lower_mark_eV": -6.1, "upper_mark_eV": -0.6}}, "states_at_the_fermi_level_per_eV_per_atom": 0.057, "mean_states_per_eV_per_atom_in_ranges_from_the_fermi_level": {"−1.5 to 0 eV": 0.75, "−0.3 to 0 eV": null, "0 to 0.3 eV": 0.03, "0 to 1.5 eV": 0.37}, "shares_at_the_fermi_level_percent": {"Bi 6p": 80, "Rh 4d": 12, "Bi 6s": 4, "the rest": 4}, "states_at_the_fermi_level_per_eV_per_atom_of_its_element": {"Rh 4d": 0.027, "Bi 6s": 0.003, "Bi 6p": 0.061}}, "structure": {"cell": {"a": 9.655}, "sites": [["Rh", "8c", 0.25, 0.25, 0.25], ["Bi", "24g", 0, 0.1574, 0.3359]], "relaxed_in": "r²SCAN+rVV10", "starting_structure": "a guess, made by putting other elements into another crystal's structure, and relaxing or resizing it with learned potentials"}, "ground_state": {"method": "r²SCAN+rVV10", "program": "our DFT code", "energy_above_hull_meV_per_atom": 1, "magnetic_order": "none"}, "notes_on_the_results": {"notes": ["No value is given for the mean density of states from −0.3 to 0 eV, since the k-mesh may be too coarse for it.", "Within 1.5 eV of the Fermi level the density of states, per eV and atom and averaged over about 0.1 eV, is highest (1.11) at −1.30 eV. Within 1.5 eV of the Fermi level it is lowest (0.026) at +0.15 eV.", "The remaining notes are on the crystal's structure and ground state.", "An estimate puts this formula's other structure higher. It rests on a stored DFT result in our DFT code's r²SCAN+D4, shifted by a fit to the scale of our DFT code's r²SCAN+rVV10. Only the shift depends on a structure that a learned potential relaxed."]}, "run_times": {"this_property": ["Our DFT code, r²SCAN+rVV10 single point with density of states (16 atoms, 5×5×5 k-mesh, 10×10×10 k-mesh for the density of states): 56 s on 16 vCPUs (Intel Xeon)."]}}